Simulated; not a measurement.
{"property": "ideal strength in uniaxial strain", "host": "Ru", "host_structure": "fcc", "load": "uniaxial strain normal to (1 0 0)", "series": ["Ideal strengths of fcc Ru", "The ideal strength of fcc crystals in uniaxial strain normal to (1 0 0)"], "definition": "The crystal is stretched along z, the normal to (1 0 0), with that plane's lattice held, as in a film on a rigid substrate. Its atoms relax, and its planes may slide. The x axis is along [0 1 0]. The ideal strength is the first peak of the true stress against the engineering strain, along a path that keeps the cell's periodicity and the symmetry that the load leaves. It is an upper bound for a crystal with no defects, and real ones usually fail far below it.", "method": "r²SCAN, PBEsol and RPBE each relaxed the crystal and followed its own path, in VASP 6.6.1 (a patched build), in a cell of 1 atom with 19,683 k-points and Methfessel–Paxton smearing of 0.16 eV. All values are from plane waves to 600 eV and the PAW dataset Ru_sv_GW. Stresses were corrected for the basis's Pulay stress. An optimiser of ours relaxed whatever the load's symmetry leaves free, until what was left should change the stress by about 1% or 0.02 GPa, though a point, even the peak, can be some 6% high where the crystal is about to give way. A fall of under 2% or 0.12 GPa isn't counted as a peak. The peak is the highest calculated point, so its strain can be off by half a step, and its stress can be about 2% low. The runs had no spin. r²SCAN's path was tested near its highest stress, and further back if it was unstable there. The test took the phonons by finite displacements (Phonopy), at the 32 wavevectors of a supercell of 32 atoms with 216 k-points, and long waves in every direction from the elastic constants under that stress. It misses instabilities at other wavevectors, and any that has healed by that strain. Wavevectors are in the conventional cell's reciprocal vectors. There is no spin–orbit coupling, zero-point motion or temperature.", "known_errors": "Values of this sort haven't been checked against measurements. In a sample of cases, a finer k-mesh with less smearing moved most peaks by under 1%, but several metals' by up to 7%. Where a curve pauses, the mesh can also decide whether that pause counts as the first peak, and so change the value severalfold. Single points in a second code, our DFT code, on the same structures gave most peak stresses within 2%, and all over 1 GPa within 6%. A metal's first slope is less certain than its peak. ", "doubts": ["Some of these results are doubtful; see the notes after them."], "peak_stress_GPa": {"r2SCAN": 56.8, "PBEsol": 59.1, "RPBE": 49.7}, "agreement": "The methods span 9.4 GPa, or 17% of their mean size.", "strain_at_the_peak_percent": {"r2SCAN": 27.0, "PBEsol": 27.0, "RPBE": 24.0}, "how_the_path_ends": {"r2SCAN, PBEsol and RPBE": "The stress passes through a smooth peak."}, "earlier_instability": "In r²SCAN the path becomes unstable at about 7.3% strain and 29.3 GPa, which is 52% of its highest stress, by a soft phonon at q = (0, 1, 0). Beyond that the crystal would leave this path. It may fail there, or turn into a less symmetric form that carries more, which wasn't followed.", "peak_stress_over_modulus_under_this_load_r2SCAN": 0.113, "unstrained_crystal": {"space_group": "Fm-3m (225)", "conventional_cell_to_which_the_indices_refer": {"r2SCAN": {"a_ang": 3.785}, "PBEsol": {"a_ang": 3.769}, "RPBE": {"a_ang": 3.829}}, "modulus_under_this_load_from_the_elastic_constants_r2SCAN_GPa": 502, "the_same_from_a_parabola_through_the_path's_first_three_points_r2SCAN_GPa": 502, "structure_r2SCAN": {"cell_ang": [[1.892, 1.892, 0.0], [0.0, 1.892, 1.892], [1.892, 0.0, 1.892]], "atoms_ang": ["Ru 0.000 0.000 0.000"]}}, "path_r2SCAN": {"columns": ["strain_percent", "stress_GPa", "energy_meV_per_atom", "volume_change_percent", "the_Ru–Ru_bond_that_stretches_most_ang"], "rows": ["0.0 | 0.0 | 0.0 | 0.0 | 2.676", "1.2 | 5.79 | 2.8 | 1.2 | 2.692", "3.0 | 13.6 | 17.5 | 3.0 | 2.717", "6.0 | 25.2 | 66.8 | 6.0 | 2.758", "9.0 | 34.9 | 143.4 | 9.0 | 2.799", "12.0 | 42.5 | 241.9 | 12.0 | 2.841", "15.0 | 48.5 | 357.6 | 15.0 | 2.884", "18.0 | 52.8 | 486.2 | 18.0 | 2.927", "21.0 | 55.5 | 623.8 | 21.0 | 2.971", "24.0 | 56.7 | 766.2 | 24.0 | 3.015", "27.0 | 56.8 | 910.3 | 27.0 | 3.059", "30.0 | 55.9 | 1053.4 | 30.0 | 3.104", "33.0 | 54.3 | 1193.1 | 33.0 | 3.149"]}, "tests_of_stability_r2SCAN": {"columns": ["strain_percent", "lowest_phonon", "stiffness_of_the_softest_long_wave_GPa"], "rows": ["6.0 | 1.76 THz at q = (0, 1, 0) | 110.8", "9.0 | 2.06i THz at q = (0, 1, 0) | 107.4", "12.0 | 3.00i THz at q = (0, 1, 0) | 102.3", "21.0 | 4.17i THz at q = (1, 0.5, 0) | 40.2"]}, "path_PBEsol_strain_percent_and_stress_GPa": "0.0 0.0; 1.2 5.93; 3.0 14.1; 6.0 26.1; 9.0 36.2; 12.0 44.0; 15.0 50.2; 18.0 54.7; 21.0 57.6; 24.0 59.0; 27.0 59.1; 30.0 58.2; 33.0 56.7", "path_RPBE_strain_percent_and_stress_GPa": "0.0 0.01; 1.2 5.14; 3.0 12.1; 6.0 22.4; 9.0 30.9; 12.0 37.5; 15.0 42.7; 18.0 46.4; 21.0 48.7; 24.0 49.7; 27.0 49.6; 30.0 48.7; 33.0 47.3", "at_the_highest_stress_r2SCAN": {"space_group": "I4/mmm (139)", "stresses_xx_yy_zz_yz_xz_xy_GPa_tension_positive": [28.0, 28.0, 56.8, 0.0, 0.0, 0.0], "bonds_in_the_cell_with_their_lengths_unstrained_and_here_ang": ["4 Ru–Ru: 2.68 to 3.06", "2 Ru–Ru: 2.68 to 2.68"], "structure": {"cell_ang": [[1.892, 1.892, 0.0], [0.0, 1.892, 2.403], [1.892, 0.0, 2.403]], "atoms_ang": ["Ru 0.000 0.000 0.000"]}}, "notes_on_the_results": {"doubts": ["At the highest stress, r²SCAN has a state with moments of up to 1.8 μB that is 48.3 meV an atom lower. On the same structure its stress is about 27.7 GPa, against 56.8 without spin."]}, "run_times": ["r²SCAN relaxation of the crystal, in VASP (1 atoms): 188 s on 16 vCPUs (AMD EPYC).", "r²SCAN relaxations along the path, in VASP (1 atoms): 474 s on 16 vCPUs (Intel Xeon).", "r²SCAN single point at the peak, and a trial of moments, in VASP (1 atoms): 123 s on 16 vCPUs (AMD EPYC).", "r²SCAN phonons and stiffness of the unstrained crystal, in VASP (32 atoms): 2,394 s on 32 vCPUs (AMD EPYC).", "r²SCAN phonons and stiffness of the strained crystal, in VASP, 4 runs (32 atoms): 2,335 to 4,994 s each on 32 vCPUs (AMD EPYC, Intel Xeon).", "PBEsol relaxation of the crystal, in VASP (1 atoms): 27 s on 16 vCPUs (AMD EPYC).", "PBEsol relaxations along the path, in VASP (1 atoms): 264 s on 16 vCPUs (AMD EPYC).", "RPBE relaxation of the crystal, in VASP (1 atoms): 34 s on 16 vCPUs (AMD EPYC).", "RPBE relaxations along the path, in VASP (1 atoms): 247 s on 16 vCPUs (AMD EPYC)."]}